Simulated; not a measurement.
{"series": "Guests at the Σ3 (111)[1-10] symmetric tilt boundary of Ir (fcc)", "what_changes": "the guest", "about": "These values are gathered from the members' own records, and the series may have further members that aren't given here. A pair of members is compared in the methods that have both. The methods disagree on it if two put it in opposite orders, each by more than any stated margin, and it's otherwise too close to tell if one is within that margin. Signs are counted likewise. A percentage is null where the mean size is within the margin. Agreement between methods doesn't show that they're right.", "quantities": [{"quantity": "segregation energy, in eV: the guest's lowest form at the boundary less its lowest in the bulk, so negative where it's bound", "methods_and_checks": [{"for": ["H", "B", "C", "N", "O", "F", "Mg", "Al", "Si", "P", "S", "Cl", "Ti", "Cu", "Zn", "Mo", "Ru", "Sn", "Ta", "W", "Th"], "about": "r²SCAN relaxations, from a learned potential's search, with the other methods as single points on those structures, scaled to their own lattices. They're at 0 K, with one guest in a small periodic cell. In our tests on 14 cases in metals, twice the area moved the lowest segregation energy by 0.04 eV on average (6% of the mean size, and at most 0.20 eV), and the change in the work of separation by 0.05 eV on average (5% of the mean size, and at most 0.39 eV). Harder searches on other potentials found a form over 0.05 eV lower, in the bulk or at the boundary, in none of 40 random cases, and on the faces in 1 of 40. This sort missed its lab check, of segregation energies in metals. Differences between guests' enthalpies in one metal were off by 0.43 eV, or 139% of their measured size. The median of three of our higher-energy boundaries stood for a polycrystal. Ours is the lowest site's energy at 0 K, while a measurement is made hot, and averages over many sites."}, {"for": ["Mn", "Co"], "about": "r²SCAN relaxations, from a learned potential's search, with the other methods as single points on those structures, scaled to their own lattices. They're at 0 K, with one guest in a small periodic cell. In our tests on 14 cases in metals, twice the area moved the lowest segregation energy by 0.04 eV on average (6% of the mean size, and at most 0.20 eV), and the change in the work of separation by 0.05 eV on average (5% of the mean size, and at most 0.39 eV). Harder searches on other potentials found a form over 0.05 eV lower, in the bulk or at the boundary, in none of 40 random cases, and on the faces in 1 of 40. This sort missed its lab check, of segregation energies in metals. Differences between guests' enthalpies in one metal were off by 0.43 eV, or 139% of their measured size. The median of three of our higher-energy boundaries stood for a polycrystal. Ours is the lowest site's energy at 0 K, while a measurement is made hot, and averages over many sites."}], "members": [{"member": "H", "r²SCAN": -0.01, "PBEsol": 0.0, "RPBE": 0.0}, {"member": "B", "r²SCAN": 0.02, "PBEsol": 0.01, "RPBE": 0.02}, {"member": "C", "r²SCAN": 0.02, "PBEsol": 0.01, "RPBE": 0.01}, {"member": "N", "r²SCAN": -0.08, "PBEsol": -0.08, "RPBE": -0.07}, {"member": "O", "r²SCAN": -0.19, "PBEsol": -0.16, "RPBE": -0.15}, {"member": "F", "r²SCAN": -0.3, "PBEsol": -0.3, "RPBE": -0.27}, {"member": "Mg", "r²SCAN": -0.19, "PBEsol": -0.2, "RPBE": -0.18}, {"member": "Al", "r²SCAN": -0.15, "PBEsol": -0.16, "RPBE": -0.14}, {"member": "Si", "r²SCAN": -0.13, "PBEsol": -0.12, "RPBE": -0.12}, {"member": "P", "r²SCAN": -0.18, "PBEsol": -0.2, "RPBE": -0.18}, {"member": "S", "r²SCAN": -0.21, "PBEsol": -0.21, "RPBE": -0.19}, {"member": "Cl", "r²SCAN": -0.19, "PBEsol": -0.17, "RPBE": -0.16}, {"member": "Ti", "r²SCAN": -0.14, "PBEsol": -0.13, "RPBE": -0.12}, {"member": "Mn", "r²SCAN": -0.14, "PBEsol": -0.1, "RPBE": -0.1}, {"member": "Co", "r²SCAN": -0.11, "PBEsol": -0.14, "RPBE": -0.13}, {"member": "Cu", "r²SCAN": -0.22, "PBEsol": -0.22, "RPBE": -0.2}, {"member": "Zn", "r²SCAN": -0.2, "PBEsol": -0.21, "RPBE": -0.19}, {"member": "Mo", "r²SCAN": -0.08, "PBEsol": -0.08, "RPBE": -0.07}, {"member": "Ru", "r²SCAN": -0.04, "PBEsol": -0.04, "RPBE": -0.03}, {"member": "Sn", "r²SCAN": -0.1, "PBEsol": -0.12, "RPBE": -0.1}, {"member": "Ta", "r²SCAN": -0.11, "PBEsol": -0.11, "RPBE": -0.1}, {"member": "W", "r²SCAN": -0.08, "PBEsol": -0.08, "RPBE": -0.07}, {"member": "Th", "r²SCAN": -0.21, "PBEsol": -0.21, "RPBE": -0.18}], "agreement": {"margin": 0.05, "PBEsol against r²SCAN": {"on_each_member's_sign": {"agree": 19, "disagree": 0, "too_close_to_tell": 4}, "on_each_pair's_order": {"agree": 151, "disagree": 0, "too_close_to_tell": 102}, "mean_difference": 0.0, "mean_absolute_difference_as_percent_of_the_mean_size": 7.7, "mean_absolute_difference_in_changes_between_members_as_percent_of_their_mean_size": 18.2}, "RPBE against r²SCAN": {"on_each_member's_sign": {"agree": 19, "disagree": 0, "too_close_to_tell": 4}, "on_each_pair's_order": {"agree": 149, "disagree": 0, "too_close_to_tell": 104}, "mean_difference": 0.013, "mean_absolute_difference_as_percent_of_the_mean_size": 11.6, "mean_absolute_difference_in_changes_between_members_as_percent_of_their_mean_size": 17.2}}}, {"quantity": "change in the ideal work of separation, in eV for each guest, when the boundary is parted into two free faces, with the guest in its lowest form on or just under either face", "methods_and_checks": [{"for": ["H", "B", "C", "N", "O", "F", "Mg", "Al", "Si", "P", "S", "Cl", "Ti", "Cu", "Zn", "Mo", "Ru", "Sn", "Ta", "W", "Th"], "about": "r²SCAN relaxations, from a learned potential's search, with the other methods as single points on those structures, scaled to their own lattices. They're at 0 K, with one guest in a small periodic cell. In our tests on 14 cases in metals, twice the area moved the lowest segregation energy by 0.04 eV on average (6% of the mean size, and at most 0.20 eV), and the change in the work of separation by 0.05 eV on average (5% of the mean size, and at most 0.39 eV). Harder searches on other potentials found a form over 0.05 eV lower, in the bulk or at the boundary, in none of 40 random cases, and on the faces in 1 of 40. This sort passed its lab check, of the sign of a guest's effect on cohesion in metals. Most of those measurements are loose, and the size of the change is unchecked."}, {"for": ["Mn", "Co"], "about": "r²SCAN relaxations, from a learned potential's search, with the other methods as single points on those structures, scaled to their own lattices. They're at 0 K, with one guest in a small periodic cell. In our tests on 14 cases in metals, twice the area moved the lowest segregation energy by 0.04 eV on average (6% of the mean size, and at most 0.20 eV), and the change in the work of separation by 0.05 eV on average (5% of the mean size, and at most 0.39 eV). Harder searches on other potentials found a form over 0.05 eV lower, in the bulk or at the boundary, in none of 40 random cases, and on the faces in 1 of 40. This sort passed its lab check, of the sign of a guest's effect on cohesion in metals. Most of those measurements are loose, and the size of the change is unchecked."}], "members": [{"member": "H", "r²SCAN": -1.62, "PBEsol": -1.44, "RPBE": -1.48}, {"member": "B", "r²SCAN": -1.37, "PBEsol": -1.3, "RPBE": -1.12}, {"member": "C", "r²SCAN": -2.38, "PBEsol": -2.18, "RPBE": -2.15}, {"member": "N", "r²SCAN": -2.99, "PBEsol": -3.16, "RPBE": -2.99}, {"member": "O", "r²SCAN": -3.55, "PBEsol": -3.91, "RPBE": -3.54}, {"member": "F", "r²SCAN": -4.04, "PBEsol": -4.19, "RPBE": -4.06}, {"member": "Mg", "r²SCAN": -0.52, "PBEsol": -0.64, "RPBE": -0.47}, {"member": "Al", "r²SCAN": -0.21, "PBEsol": -0.26, "RPBE": -0.16}, {"member": "Si", "r²SCAN": -0.8, "PBEsol": -0.7, "RPBE": -0.75}, {"member": "P", "r²SCAN": -3.39, "PBEsol": -3.11, "RPBE": -3.12}, {"member": "S", "r²SCAN": -4.8, "PBEsol": -4.6, "RPBE": -4.47}, {"member": "Cl", "r²SCAN": -6.08, "PBEsol": -5.83, "RPBE": -5.75}, {"member": "Ti", "r²SCAN": -0.35, "PBEsol": -0.29, "RPBE": -0.31}, {"member": "Mn", "r²SCAN": -0.18, "PBEsol": -0.13, "RPBE": -0.15}, {"member": "Co", "r²SCAN": -0.18, "PBEsol": -0.04, "RPBE": -0.08}, {"member": "Cu", "r²SCAN": -0.11, "PBEsol": -0.16, "RPBE": -0.17}, {"member": "Zn", "r²SCAN": -0.42, "PBEsol": -0.49, "RPBE": -0.46}, {"member": "Mo", "r²SCAN": -0.26, "PBEsol": -0.22, "RPBE": -0.23}, {"member": "Ru", "r²SCAN": -0.07, "PBEsol": -0.05, "RPBE": -0.05}, {"member": "Sn", "r²SCAN": -1.99, "PBEsol": -2.03, "RPBE": -2.02}, {"member": "Ta", "r²SCAN": -0.33, "PBEsol": -0.28, "RPBE": -0.29}, {"member": "W", "r²SCAN": -0.28, "PBEsol": -0.24, "RPBE": -0.25}, {"member": "Th", "r²SCAN": -4.16, "PBEsol": -4.02, "RPBE": -3.6}], "agreement": {"margin": 0.05, "PBEsol against r²SCAN": {"on_each_member's_sign": {"agree": 21, "disagree": 0, "too_close_to_tell": 2}, "on_each_pair's_order": {"agree": 236, "disagree": 2, "too_close_to_tell": 15}, "mean_difference": 0.0352, "mean_absolute_difference_as_percent_of_the_mean_size": 7.1, "mean_absolute_difference_in_changes_between_members_as_percent_of_their_mean_size": 8.6}, "RPBE against r²SCAN": {"on_each_member's_sign": {"agree": 22, "disagree": 0, "too_close_to_tell": 1}, "on_each_pair's_order": {"agree": 239, "disagree": 2, "too_close_to_tell": 12}, "mean_difference": 0.105, "mean_absolute_difference_as_percent_of_the_mean_size": 6.8, "mean_absolute_difference_in_changes_between_members_as_percent_of_their_mean_size": 8.0}}}]}